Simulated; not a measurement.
{"series": "Single impacts of H at 25 eV on a free sheet of graphene, along the normal", "what_changes": "the aim", "about": "These values are gathered from the members' own records, and the series may have further members that aren't given here. A pair of members is compared in the methods that have both. The methods disagree on it if two put it in opposite orders, each by more than any stated margin, and it's otherwise too close to tell if one is within that margin. Signs are counted likewise. A percentage is null where the mean size is within the margin. Agreement between methods doesn't show that they're right.", "quantities": [{"quantity": "the share of its energy that the projectile takes away, in %", "methods_and_checks": ["Each value is from one trajectory of a neutral atom into a slab at rest, by Born–Oppenheimer dynamics in VASP in the functional that is named. It hasn't been checked against measurements. The periodic cells are small, which can change what leaves and the damage. Such cells were tested against much larger ones with Ar, on a learned potential. Where either cell lost an atom off its top, both lost as many in about 70%. The counts of broken bonds differed by 28% of their mean. Bonds are judged by distance."], "members": [{"member": "a point 0.1 Å from the highest C atom", "note": "In r²SCAN: The H is reflected, and keeps 18.63 eV (74.5% of its energy). Nothing else leaves within 77 fs. No bond is left broken or new. Its own record lists a doubt.", "r²SCAN": 74.5}, {"member": "point 1 of an evenly scattered sequence", "note": "In r²SCAN: The H goes right through the slab, and keeps 24.90 eV (99.6% of its energy). Nothing else leaves within 70 fs. No bond is left broken or new. Its own record lists a doubt.", "r²SCAN": 99.6}]}, {"quantity": "the greatest kinetic energy of any of the slab's atoms, in eV", "methods_and_checks": ["Each value is from one trajectory of a neutral atom into a slab at rest, by Born–Oppenheimer dynamics in VASP in the functional that is named. It hasn't been checked against measurements."], "members": [{"member": "a point 0.1 Å from the highest C atom", "note": "Its own record lists a doubt.", "r²SCAN": 5.62}, {"member": "point 1 of an evenly scattered sequence", "note": "Its own record lists a doubt.", "r²SCAN": 0.03}]}, {"quantity": "the potential energy at the step with the greatest force on the projectile, in eV", "methods_and_checks": ["Single points in VASP on structures from one r²SCAN trajectory for each member, counted from the slab at rest and the projectile far away. All the methods share those structures, and what an impact leaves is partly chance, so their agreement doesn't make a jump between members a trend. No such energy has been checked against a measurement."], "members": [{"member": "a point 0.1 Å from the highest C atom", "note": "Its own record lists a doubt.", "r²SCAN": 22.35, "r²SCAN+rVV10": 22.34, "PBEsol": 22.32, "RPBE": 22.59}, {"member": "point 1 of an evenly scattered sequence", "note": "Its own record lists a doubt.", "r²SCAN": 3.0, "r²SCAN+rVV10": 2.98, "PBEsol": 2.55, "RPBE": 3.08}], "agreement": {"margin": 0.2, "all methods": {"on_each_member's_sign": {"agree": 2, "disagree": 0}, "on_each_pair's_order": {"agree": 1, "disagree": 0}}, "r²SCAN+rVV10 against r²SCAN": {"on_each_member's_sign": {"agree": 2, "disagree": 0}, "on_each_pair's_order": {"agree": 1, "disagree": 0}, "mean_difference": -0.015, "mean_absolute_difference_as_percent_of_the_mean_size": 0.1, "mean_absolute_difference_in_changes_between_members_as_percent_of_their_mean_size": 0.1}, "PBEsol against r²SCAN": {"on_each_member's_sign": {"agree": 2, "disagree": 0}, "on_each_pair's_order": {"agree": 1, "disagree": 0}, "mean_difference": -0.24, "mean_absolute_difference_as_percent_of_the_mean_size": 1.9, "mean_absolute_difference_in_changes_between_members_as_percent_of_their_mean_size": 2.2}, "RPBE against r²SCAN": {"on_each_member's_sign": {"agree": 2, "disagree": 0}, "on_each_pair's_order": {"agree": 1, "disagree": 0}, "mean_difference": 0.16, "mean_absolute_difference_as_percent_of_the_mean_size": 1.3, "mean_absolute_difference_in_changes_between_members_as_percent_of_their_mean_size": 0.8}}}]}